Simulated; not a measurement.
{"reaction": "SiHClI2 + HCl → SiCl2I2 + H2", "what": "Protolysis in the gas: the Cl of HCl takes the place of H on Si, and that leaves with its H.", "about": "One reaction of two uncharged molecules in the gas. The first is a precursor for atomic layer or chemical vapour deposition, a fragment of one or the product of its earlier exchanges, and the other a co-reactant, etchant, by-product or radical that it may meet. Such reactions run where doses overlap, and are only analogues of those on a surface. The reaction was listed by rule, so the same pair may react faster in another way, and its molecules may never have been made. Each is taken as a monomer, though some, such as BH3 and many of Al's, dimerise. Formulas show which atoms are joined, and no multiple bonds.", "method": {"program": "PySCF 2.15.1, in Gaussian basis sets with density fitting. Elements beyond Kr have scalar-relativistic core potentials, and lighter ones no relativity.", "search": "The learned potential OrbMol-v2 searched each molecule's shapes, conformers and spins. It sought the path from random guesses with the bonds half made, and by drawing the free molecules together, and followed each saddle down on both sides. Isomers of one complex are taken to interconvert freely.", "structures": "The lowest few forms of each molecule and the lowest path's saddles were relaxed in ωB97X-D3(BJ), in def2-TZVP with def2-SVP on C and H. So were that path's intermediates, and the reactants' complex and the deepest one where the potential binds them by over 34 kJ/mol, in one whole spin. That functional also gave the harmonic vibrations (by finite differences), the dipoles, the Mayer bond orders and the Hirshfeld charges, whose free atoms are spherical, spin-restricted Hartree–Fock ones.", "energies": "Single points on those structures in def2-TZVPD, with no counterpoise correction. ωB97M-V is the main method, and each molecule has the spin that is lowest in it. Open shells are unrestricted, and so is a singlet saddle, pair's complex or molecule with a partly filled d shell, where ωB97X-D3(BJ) finds that lower. Those states were tested for stability only in that functional, from which the others start. The d⁰ molecules of Cr, Ru and Os were tested too, unless a doubt says otherwise, but are taken as open shells only where all four functionals prefer that by 8 kJ/mol or more, since exact exchange favours it. Other singlet molecules are restricted and untested. r²SCAN has no exact exchange, and usually puts barriers too low. Spin–orbit coupling is left out, but for the levels of free O, OH and halogen atoms, which are from separate first-order PBE0 runs in our DFT code.", "CCSD(T)": "On restricted Hartree–Fock orbitals with a frozen core, in def2-TZVPP, plus MP2's change on going to def2-QZVPP. It isn't extrapolated to a complete basis. Transition metals' outer s and p shells, and the d shells of Ga to Br and In to I, are correlated in these valence bases with no counterpoise correction, which overbinds their saddles and complexes (by up to 26 kJ/mol, or 39%, in a few tests in MP2).", "thermal_terms": "Ideal gases at 1 bar, of rigid rotors with unscaled harmonic vibrations, each in one conformer. The entropy of modes under about 100 cm⁻¹ is damped by Grimme's formula. All the methods share these terms.", "rates": "Transition-state theory from the free reactants over each saddle, with Eckart's tunnelling. That is in series with their meeting, as hard spheres 5 Å across, and with the products' parting, by detailed balance with such a meeting (or for a single product, with its falling apart at kT/h). They're forward rates, in the limit of high pressure, with any complex in a steady state. An error of 10 kJ/mol changes one eightfold at 300 °C. The shared entropies' error can be tenfold too, and isn't in the spread."}, "known_errors": ["Against measurements on small molecules, ωB97M-V missed three of our five marks. Its reaction enthalpies are off by 7 kJ/mol on average (8%) in 27 cases with no transition metal, which passed, and by 20 (24%) in 14 with one, which missed. Its 16 rates of abstraction are off threefold on average, which passed. Its 12 other rates are off twentyfold, and their changes between like cases by 106%, which missed. The worst are its only two of transition metals: Ti(NMe2)4 with NH3 is ten million times too slow, for no known reason, and Fe(CO)4 with H2, which changes spin, 20,000 times too fast. Its 20 activation energies are off by 7 kJ/mol (42%), which missed. In that order CCSD(T), which lacks that Ti case, is off by 6%, 16%, elevenfold, eightfold and 21%. Four more cases have no calculated rate. Nearly all the rates are of silanes and germanes, and none is of Mo, W, Ru, Rh or Ir, nor of an exchange between centres, a silylation, an addition to an oxo or a transfer of O.", "In 47 random cases with a rate, most of them small, a separate search from other random starts gave one over ten times higher in 1 (2%), by 300,000 times, and over ten times lower in 2.", "DFT refines only the potential's lowest saddle for a stage, unless that fails. "], "molecules": {"SiHClI2": {"spin": "singlet", "reacting_bonds": ["Si–H 1.47 Å, order 0.94"], "charges_e": ["Si +0.25"], "dipole_D": 0.63, "symmetry_number": 1}, "HCl": {"spin": "singlet", "reacting_bonds": ["H–Cl 1.28 Å, order 0.99"], "dipole_D": 1.26, "symmetry_number": 1}, "SiCl2I2": {"spin": "singlet", "reacting_bonds": ["Si–Cl 2.03 Å, order 1.25"], "charges_e": ["Si +0.24"], "dipole_D": 0.53, "symmetry_number": 2}, "H2": {"spin": "singlet", "reacting_bonds": ["H–H 0.76 Å, order 1.00"], "dipole_D": 0.0, "symmetry_number": 2}}, "reaction_enthalpy_at_298_K_kJ_mol": {"ωB97M-V": -74.5, "PW6B95-D3(BJ)": -75.8, "PBE0-D3(BJ)": -72.5, "r²SCAN-D4": -78.5, "CCSD(T)": -71.6, "range": "6.9 kJ/mol, 9% of their mean size", "signs": "agree"}, "of_which_zero_point_kJ_mol": -9.4, "reaction_entropy_at_298_K_J_mol_K": -33.7, "ωB97M-V_reaction_free_energy_at_1_bar_kJ_mol": {"100 °C": -61.8, "200 °C": -58.7, "300 °C": -55.7, "400 °C": -52.9}, "paths": [{"whole_spin": "singlet", "tries": 192, "path": "The lowest found. A lower one may exist.", "stages": [{"saddle_between": "the reactants' complex and the products' complex, by descents in DFT", "imaginary_mode_cm-1": "952i", "enthalpy_over_the_free_reactants_at_298_K_kJ_mol": {"ωB97M-V": 172.3, "PW6B95-D3(BJ)": 162.2, "PBE0-D3(BJ)": 153.7, "r²SCAN-D4": 151.6, "CCSD(T)": 180.0, "range": "28.4 kJ/mol, 17% of their mean size", "signs": "agree"}, "of_which_zero_point_kJ_mol": 0.1, "entropy_at_298_K_J_mol_K": -147.2, "parting": ["Si–H 1.67 Å, order 0.47", "H–Cl 1.66 Å, order 0.31"], "forming": ["Si–Cl 2.45 Å, order 0.65", "H–H 0.93 Å, order 0.42"], "other_bonds_between_the_two": ["Si–H 1.81 Å, order 0.20"], "charge_on_the_first_reactants_atoms_e": 0.11, "structure_Å": "Cl 0.00 0.00 0.00; Si -0.77 -1.23 1.49; H -2.22 -0.66 0.90; I -0.02 -3.38 0.75; I 0.13 -0.19 3.45; Cl -2.54 -2.27 2.83; H -2.57 -1.20 1.56"}]}], "rates": {"°C": [100, 200, 300, 400], "log10_rate_constant_cm3_per_molecule_and_s": {"ωB97M-V": [-38.0, -32.8, -29.4, -27.0], "PW6B95-D3(BJ)": [-36.5, -31.7, -28.5, -26.2], "PBE0-D3(BJ)": [-35.4, -30.8, -27.7, -25.6], "r²SCAN-D4": [-35.1, -30.5, -27.5, -25.4], "CCSD(T)": [-39.0, -33.7, -30.1, -27.6], "range": [3.9, 3.2, 2.6, 2.2]}, "ωB97M-V_log10_chance_per_collision": [-28.6, -23.5, -20.1, -17.7], "ωB97M-V_limited_at_300_°C_by": "a saddle", "ωB97M-V_tunnelling_factor_at_the_highest_saddle": [1.9, 1.5, 1.3, 1.2]}, "run_times": ["search over shapes, conformers and spins, with the learned potential OrbMol-v2, 4 runs (2 to 5 atoms): 10 to 21 s each on 4 vCPUs (AMD EPYC, Intel Xeon).", "ωB97X-D3(BJ) relaxations and vibrations, and single points in four functionals, in PySCF, 2 runs (5 atoms): 156 to 431 s each on 8 vCPUs (AMD EPYC, Intel Xeon).", "ωB97X-D3(BJ) relaxations and vibrations, and single points in four functionals, in PySCF, 2 runs (2 atoms): 8 s each on 4 vCPUs (AMD EPYC).", "search for a reaction's path, with the learned potential OrbMol-v2, 2 runs (7 atoms): 160 to 242 s each on 16 vCPUs (AMD EPYC).", "ωB97X-D3(BJ) saddle search and vibrations, and single points in four functionals, in PySCF (7 atoms): 936 s on 8 vCPUs (AMD EPYC).", "CCSD(T) in a triple-zeta basis, and MP2 in that and a quadruple-zeta one, in PySCF (7 atoms): 1,536 s on 16 vCPUs (AMD EPYC).", "CCSD(T) in a triple-zeta basis, and MP2 in that and a quadruple-zeta one, in PySCF, 2 runs (5 atoms): 281 to 635 s each on 8 vCPUs (AMD EPYC).", "CCSD(T) in a triple-zeta basis, and MP2 in that and a quadruple-zeta one, in PySCF, 2 runs (2 atoms): 4 s each on 4 vCPUs (AMD EPYC)."]}